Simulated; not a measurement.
{"series": "Ordered monolayers: R = dodecyl; Ge(111), with one H on each top Ge atom; 3.61 molecules per nm²", "what_changes": "the head", "about": "These values are gathered from the members' own records, and the series may have further members that aren't given here. A pair of members is compared in the methods that have both. The methods disagree on it if two put it in opposite orders, each by more than any stated margin, and it's otherwise too close to tell if one is within that margin. Signs are counted likewise. A percentage is null where the mean size is within the margin. Agreement between methods doesn't show that they're right.", "quantities": [{"quantity": "the energy of the equation, per molecule, in eV", "methods_and_checks": ["Plane-wave PAW DFT in VASP 6.6.1, at 0 K with no vibrations. rev-vdW-DF2 relaxed the structures, and r²SCAN+rVV10, optB88-vdW and BEEF-vdW are single points on those. These calculations missed our marks against measured monolayers, as their changes of work function are off by 69 to 87%, mostly too negative, and their energies are unchecked. A second, harder search of 55 random layers found a packing over 0.1 eV lower for 3 of them, by up to 0.3 eV (16%). It moved their changes of work function, which depend strongly on the packing, by about 0.14 eV (12%) on average, and by up to 1.6 eV."], "members": [{"member": "Ge–H* + R–CH=CH₂ → Ge–CH₂CH₂R*", "rev-vdW-DF2": -2.26, "r²SCAN+rVV10": -2.38, "optB88-vdW": -2.68, "BEEF-vdW": -1.84}, {"member": "Ge–H* + R–C≡CH → Ge–CH=CHR*", "rev-vdW-DF2": -2.85, "r²SCAN+rVV10": -2.97, "optB88-vdW": -3.27, "BEEF-vdW": -2.47}], "agreement": {"margin": 0.1, "all methods": {"on_each_member's_sign": {"agree": 2, "disagree": 0}, "on_each_pair's_order": {"agree": 1, "disagree": 0}}, "r²SCAN+rVV10 against rev-vdW-DF2": {"on_each_member's_sign": {"agree": 2, "disagree": 0}, "on_each_pair's_order": {"agree": 1, "disagree": 0}, "mean_difference": -0.12, "mean_absolute_difference_as_percent_of_the_mean_size": 4.7, "mean_absolute_difference_in_changes_between_members_as_percent_of_their_mean_size": 0.0}, "optB88-vdW against rev-vdW-DF2": {"on_each_member's_sign": {"agree": 2, "disagree": 0}, "on_each_pair's_order": {"agree": 1, "disagree": 0}, "mean_difference": -0.42, "mean_absolute_difference_as_percent_of_the_mean_size": 16.4, "mean_absolute_difference_in_changes_between_members_as_percent_of_their_mean_size": 0.0}, "BEEF-vdW against rev-vdW-DF2": {"on_each_member's_sign": {"agree": 2, "disagree": 0}, "on_each_pair's_order": {"agree": 1, "disagree": 0}, "mean_difference": 0.4, "mean_absolute_difference_as_percent_of_the_mean_size": 15.7, "mean_absolute_difference_in_changes_between_members_as_percent_of_their_mean_size": 6.8}}}, {"quantity": "the change of work function, in eV", "methods_and_checks": ["Plane-wave PAW DFT in VASP 6.6.1, at 0 K with no vibrations. rev-vdW-DF2 relaxed the structures, and r²SCAN+rVV10, optB88-vdW and BEEF-vdW are single points on those. These calculations missed our marks against measured monolayers, as their changes of work function are off by 69 to 87%, mostly too negative, and their energies are unchecked. A second, harder search of 55 random layers found a packing over 0.1 eV lower for 3 of them, by up to 0.3 eV (16%). It moved their changes of work function, which depend strongly on the packing, by about 0.14 eV (12%) on average, and by up to 1.6 eV."], "members": [{"member": "Ge–H* + R–CH=CH₂ → Ge–CH₂CH₂R*", "rev-vdW-DF2": -0.72, "r²SCAN+rVV10": -0.72, "optB88-vdW": -0.74, "BEEF-vdW": -0.73}, {"member": "Ge–H* + R–C≡CH → Ge–CH=CHR*", "rev-vdW-DF2": -0.86, "r²SCAN+rVV10": -0.87, "optB88-vdW": -0.87, "BEEF-vdW": -0.87}], "agreement": {"margin": 0.3, "all methods": {"on_each_member's_sign": {"agree": 2, "disagree": 0}, "on_each_pair's_order": {"agree": 0, "disagree": 0, "too_close_to_tell": 1}}, "r²SCAN+rVV10 against rev-vdW-DF2": {"on_each_member's_sign": {"agree": 2, "disagree": 0}, "on_each_pair's_order": {"agree": 0, "disagree": 0, "too_close_to_tell": 1}, "mean_difference": -0.005, "mean_absolute_difference_as_percent_of_the_mean_size": 0.6, "mean_absolute_difference_in_changes_between_members_as_percent_of_their_mean_size": null}, "optB88-vdW against rev-vdW-DF2": {"on_each_member's_sign": {"agree": 2, "disagree": 0}, "on_each_pair's_order": {"agree": 0, "disagree": 0, "too_close_to_tell": 1}, "mean_difference": -0.015, "mean_absolute_difference_as_percent_of_the_mean_size": 1.9, "mean_absolute_difference_in_changes_between_members_as_percent_of_their_mean_size": null}, "BEEF-vdW against rev-vdW-DF2": {"on_each_member's_sign": {"agree": 2, "disagree": 0}, "on_each_pair's_order": {"agree": 0, "disagree": 0, "too_close_to_tell": 1}, "mean_difference": -0.01, "mean_absolute_difference_as_percent_of_the_mean_size": 1.3, "mean_absolute_difference_in_changes_between_members_as_percent_of_their_mean_size": null}}}]}